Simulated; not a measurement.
{"material": "amorphous Si₄₈Sr₃₂Sc₂₀ oxide", "family": "silicate, aluminate and oxynitride glasses", "design": {"Al": 0, "Mg": 0, "Sr": 32, "La": 0, "Y": 0, "Sc": 20, "Ta": 0, "Ti": 0, "nitrogen": 0}, "nominal_atomic_percent": {"Si": 18.61, "Sr": 12.4, "Sc": 7.75, "O": 61.24}, "method": "One small cell of this glass, which a learned potential quenched from the melt. r²SCAN in the DFT code relaxed the atoms without spin, in a cell whose volume the potential had set, and HSE06 was run on the result. A gap lies between a cell's highest filled and lowest empty levels at Γ, so tail and defect states count. The formation energy is from the elements' crystals and O₂ and N₂ molecules, with no correction. The quench is many orders of magnitude faster than any real melt's, and the glass has no hydrogen or pores, so a deposited film may be denser or lighter. This composition may crystallise or unmix when it is really melted.", "check_against_measurements": "None of these values has been checked against measurements.", "atoms_in_the_cell": {"O": 49, "Sc": 6, "Si": 15, "Sr": 10}, "shows_crystalline_order": false, "formation_energy_ev_per_atom": -3.244, "r2scan_gap_ev": 4.459, "hse06_gap_ev": 5.502, "relaxation": {"converged": true, "steps": 9, "energy_change_ev": -0.133, "largest_force_left_ev_per_angstrom": 0.053}, "structure_from_the_learned_potential": {"cubic_cell_side_angstrom": 10.481, "positions_angstrom": {"O": [[7.464, 8.204, 0.336], [5.417, 6.289, 4.626], [9.007, 10.412, 4.886], [6.674, 3.63, 0.657], [0.539, 4.066, 1.629], [7.899, 2.42, 6.223], [1.68, 2.607, 8.793], [0.275, 2.67, 6.478], [5.208, 6.31, 9.866], [8.058, 4.876, 9.398], [9.016, 2.632, 10.473], [2.231, 6.971, 5.761], [5.339, 9.971, 2.59], [0.6, 9.526, 7.04], [6.988, 2.421, 8.789], [3.481, 7.018, 1.302], [3.006, 0.983, 2.94], [10.369, 0.294, 0.236], [1.284, 5.898, 3.484], [6.2, 9.173, 5.611], [2.253, 4.472, 7.123], [5.7, 2.847, 2.894], [10.474, 6.084, 10.086], [6.1, 6.756, 7.19], [10.256, 1.732, 2.243], [1.514, 2.905, 3.767], [6.022, 6.645, 1.888], [4.408, 4.597, 1.385], [3.868, 9.382, 6.861], [5.918, 0.808, 7.121], [1.357, 0.417, 4.84], [4.527, 2.031, 0.486], [10.144, 4.498, 7.972], [0.996, 8.01, 1.367], [10.137, 5.928, 5.588], [8.827, 7.009, 8.269], [8.698, 6.35, 1.922], [3.111, 9.623, 1.202], [2.377, 8.124, 9.578], [9.382, 3.661, 3.828], [7.525, 5.155, 5.608], [8.553, 0.393, 7.8], [7.483, 8.296, 3.168], [0.396, 8.211, 4.556], [6.026, 9.072, 8.442], [7.993, 0.661, 1.524], [4.991, 4.509, 6.502], [3.42, 2.142, 5.366], [3.457, 8.966, 3.901]], "Sc": [[2.089, 9.094, 5.726], [5.504, 8.223, 3.975], [0.239, 6.06, 1.645], [9.25, 4.088, 5.858], [6.819, 7.27, 8.98], [10.112, 0.646, 6.295]], "Si": [[2.341, 1.593, 4.348], [9.321, 1.298, 0.906], [7.694, 3.378, 9.921], [7.431, 1.483, 7.451], [7.516, 7.459, 1.77], [1.049, 3.548, 7.654], [9.465, 5.649, 8.939], [4.775, 6.122, 0.912], [0.142, 3.199, 2.911], [2.466, 8.165, 0.684], [6.03, 5.63, 6.038], [5.249, 3.141, 1.382], [0.879, 6.685, 4.843], [5.462, 9.649, 7.009], [3.724, 10.015, 2.689]], "Sr": [[7.005, 0.927, 3.969], [10.143, 9.669, 2.887], [3.483, 6.676, 7.91], [6.091, 10.432, 0.173], [8.664, 8.096, 5.861], [10.457, 8.821, 9.279], [3.255, 4.674, 4.716], [4.072, 2.617, 7.61], [1.989, 1.841, 0.526], [7.237, 4.738, 3.199]]}}, "structure_relaxed_by_dft": {"cubic_cell_side_angstrom": 10.481, "positions_angstrom": {"O": [[7.431, 8.163, 0.339], [5.402, 6.292, 4.633], [9.016, 10.395, 4.868], [6.689, 3.581, 0.638], [0.551, 4.09, 1.621], [7.92, 2.394, 6.173], [1.681, 2.61, 8.791], [0.262, 2.701, 6.483], [5.203, 6.291, 9.807], [8.097, 4.896, 9.453], [9.035, 2.592, 10.439], [2.236, 6.987, 5.785], [5.306, 9.998, 2.632], [0.55, 9.508, 7.044], [7.019, 2.493, 8.729], [3.523, 6.985, 1.282], [2.933, 0.951, 2.922], [10.386, 0.274, 0.294], [1.285, 5.871, 3.511], [6.194, 9.199, 5.619], [2.269, 4.457, 7.107], [5.658, 2.852, 2.86], [0.002, 6.152, 10.104], [6.105, 6.787, 7.165], [10.211, 1.778, 2.253], [1.505, 2.901, 3.767], [6.058, 6.505, 1.836], [4.378, 4.537, 1.257], [3.859, 9.457, 6.862], [5.924, 0.827, 7.121], [1.356, 0.438, 4.898], [4.529, 1.98, 0.444], [10.179, 4.541, 8.001], [1.052, 7.989, 1.4], [10.175, 5.919, 5.625], [8.826, 7.012, 8.274], [8.729, 6.403, 1.989], [3.147, 9.586, 1.194], [2.393, 8.096, 9.579], [9.399, 3.705, 3.849], [7.523, 5.167, 5.616], [8.562, 0.432, 7.809], [7.356, 8.27, 3.162], [0.402, 8.195, 4.564], [6.032, 9.087, 8.439], [7.966, 0.667, 1.516], [4.984, 4.53, 6.52], [3.449, 2.163, 5.305], [3.417, 8.958, 3.905]], "Sc": [[2.055, 9.105, 5.783], [5.46, 8.241, 4.026], [0.245, 6.092, 1.669], [9.256, 4.109, 5.872], [6.809, 7.271, 8.95], [10.075, 0.652, 6.304]], "Si": [[2.336, 1.596, 4.345], [9.308, 1.287, 0.913], [7.725, 3.377, 9.906], [7.437, 1.511, 7.433], [7.482, 7.428, 1.776], [1.054, 3.556, 7.652], [9.484, 5.675, 8.967], [4.792, 6.068, 0.859], [0.142, 3.233, 2.914], [2.5, 8.135, 0.682], [6.028, 5.638, 6.037], [5.249, 3.107, 1.33], [0.899, 6.68, 4.856], [5.452, 9.678, 7.017], [3.693, 10.001, 2.697]], "Sr": [[7.008, 0.906, 3.975], [10.331, 9.755, 2.933], [3.449, 6.598, 7.903], [6.055, 10.36, 0.239], [8.681, 8.063, 5.818], [10.465, 8.818, 9.301], [3.251, 4.657, 4.705], [4.052, 2.616, 7.577], [1.959, 1.954, 0.537], [7.231, 4.707, 3.205]]}}, "run_times": ["a learned potential's quench at 7 K/ps in LAMMPS, 4 melts to a run, 4 runs (400 to 402 atoms): 3,607 to 3,643 s each on 4 vCPUs (AMD EPYC).", "a learned potential's quench of 6 small cells in LAMMPS (80 atoms): 264 s on 4 vCPUs (AMD EPYC).", "r²SCAN relaxation, 5 runs (80 atoms): 26 to 72 s each on 16 vCPUs (AMD EPYC, Intel Xeon).", "r²SCAN single point, 5 runs (80 atoms): 7 to 15 s each on 16 vCPUs (AMD EPYC).", "HSE06 single point, 5 runs (80 atoms): 17 to 23 s each on 16 vCPUs (AMD EPYC)."]}